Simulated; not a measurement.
{"formula": "Ra4CaS5", "space_group": "R-3m", "property": "effective masses", "method": {"name": "r²SCAN+rVV10 without spin–orbit coupling or phonons, as the bare bands' conductivity masses, averaged over each edge's carriers at 300 K", "program": "The DFT code and BoltzTraP2 26.3.1", "known_error": "In our tests against HSE06 with spin–orbit coupling, r²SCAN's mean masses were 8% off for the electrons of 12 semiconductors and 13% off for the holes of nine, which were mostly too light."}, "notes": ["A carrier's mass is the harmonic mean over directions.", "The distance to the next band is the least at one k-point, among the states within 0.1 eV of the edge.", "Spin–orbit coupling on its heavy atoms can change the masses markedly.", "Coordinates of k are in the reciprocal axes of the conventional cell.", "The remaining notes are on the crystal's structure and ground state.", "Nearly all the compounds of Ra from which the hull is built are copies of like elements' compounds, so a missing competing phase is likelier than usual.", "The gap in r²SCAN+rVV10 is typically 20 to 30% too narrow, by our tests."], "structure": {"cell": {"a": 4.517, "c": 55.854}, "sites": [["Ra", "6c", 0, 0, 0.2017], ["Ra", "6c", 0, 0, 0.3949], ["Ca", "3a", 0, 0, 0], ["S", "3b", 0, 0, 0.5], ["S", "6c", 0, 0, 0.0966], ["S", "6c", 0, 0, 0.3068]], "relaxed_in": "r²SCAN+rVV10", "starting_structure": "a guess, made by putting other elements into another crystal's structure, with its cell estimated from like compounds, by learned potentials and a fit to DFT's volumes"}, "values": {"electron_mass_mₑ": 0.47, "electron_masses_by_direction_mₑ": {"in the ab plane": 0.45, "along c": 0.49}, "electron_density_of_states_mass_mₑ": 1.1, "effective_density_of_conduction_states_at_300_K_per_cm3": 2.9e+19, "conduction_bottom_at": "zone-boundary point k = (0, 0.5, 1)", "distance_to_the_next_conduction_band_eV": 0.36, "hole_mass_mₑ": 2.7, "hole_masses_by_direction_mₑ": {"in the ab plane": 2.6, "along c": 2.8}, "hole_density_of_states_mass_mₑ": 3.1, "effective_density_of_valence_states_at_300_K_per_cm3": 1.4e+20, "valence_top_at": "Γ", "distance_to_the_next_valence_band_eV": 0.05}, "ground_state": {"method": "r²SCAN+rVV10", "program": "dft", "energy_above_hull_meV_per_atom": 51, "magnetic_order": "none"}, "run_times": {"this_property": ["r²SCAN+rVV10 single point with band energies (10 atoms, 25 k-points, bands at 24 k-points): 39 s on 4 vCPUs (Intel Xeon).", "r²SCAN+rVV10 single point with band energies, 5 runs (10 atoms, 25 k-points): from 20 s (bands at 163 k-points) to 50 s (bands at 248 k-points) on 16 vCPUs (Intel Xeon), summing to 3.1 min.", "BoltzTraP2, band interpolation and Boltzmann transport (10 atoms, 9 bands, 503 irreducible k-points): 31 s on 4 vCPUs (AMD EPYC).", "Together these used 54 vCPU-minutes."]}}